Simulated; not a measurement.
{"property": "how strain changes a point defect's energies", "host": "zinc-blende GaAs", "formula": "GaAs", "defect": "Ga on a site of As paired with N on a site of As", "symbol": "Ga_As–N_As", "method": "Plane-wave PAW DFT, in a supercell of 256 sites with one k-point away from Γ, Gaussian smearing of 0.01 eV and no symmetry, at 0 K and without vibrations, dispersion or spin–orbit coupling. Each charge starts from its own lowest site, structure and spin, which a search of many sites, rebonded shapes and random moves had found in r²SCAN and HSE06, without strain and with an older build. Other low shapes or spins were tried again here, and any that came lower was taken. HSE06 relaxed the atoms to 0.005 eV/Å without strain, and to 0.01 at each strain of the series. DD-r²SCAN and r²SCAN each moved the atoms again, without strain. Each method has its own lattice and elastic constants, and its cutoff's middle is 510 eV in HSE06, 570 eV in DD-r²SCAN and 570 eV in r²SCAN. DD-r²SCAN is a dielectric-dependent global hybrid on r²SCAN, whose 8.6% of exact exchange is the inverse of r²SCAN's optical permittivity. G₀W₀ gives only the slope of the host's gap, on r²SCAN's orbitals and lattice and among 6×6×6 k-points, and warned that its gap or screening isn't converged. Each relaxed cell was searched for lower electronic states, with an open shell's net spin held. A strained one starts from the unstrained structure and magnetic order, so another form may come lower under strain. Dipoles come from the stress less the perfect supercell's, averaged over the defect's own symmetry. Charged formation energies have Kumagai and Oba's correction, with r²SCAN's static permittivity and its slope in the strain. Their dipoles take the band edge's own slope, in place of the program's estimated offset.", "known_error": "Against measurements, and as a share of their mean size, HSE06 missed the volumes of 12 dopants in Si, Ge, GaAs and diamond by 20% on average, the pressure shifts of 16 levels in Si, Ge, GaAs and InP by 19%, and the traceless dipoles of 6 defects in Si and diamond by 26%, with every clear sign right. Most of those levels' shifts are largely the band's own. No other host was checked, and so no oxide or nitride.", "definitions": "Strain and stress are positive in tension. The conventional cell's a lies along x and its b in the plane of x and y, and tensors are listed as xx, yy, zz, yz, xz and xy. The elastic dipole is minus the formation energy's slope in the strain, with the atoms' chemical potentials fixed. The relaxation volume is that energy's slope in the pressure, where 1 Å³ is 6.24 meV/GPa. It's the crystal's change of volume at a fixed number of sites. An atom's listed neighbours are only its nearest, and may leave out bonds that are over about a tenth longer. A charged defect's values depend on where its electrons go, and have the Fermi level tied to the valence band's top unless they name the conduction band. Where a strain splits either edge, dipoles and slopes take its mean, while the series takes the highest valence state and the lowest conduction one. Under biaxial strain the crystal is a film on the named plane with a free face, and under uniaxial stress a bar along the named direction with free sides, both by linear elasticity. Slopes are for the printed orientation under each equivalent plane or direction. The series takes at each sign the one that lowers the energy most, as if the defect could turn. Each charge is oriented and turned by itself, so the difference of two charges' printed slopes needn't be a level's.", "notes": ["At the charge 0: Another spin lay close in the search, so the spin is uncertain.", "By the search it can also take the charge +1, at which it wasn't strained."], "host_crystal": {"space_group": "F-43m", "a_b_c_Å": {"HSE06": [5.683, 5.683, 5.683], "DD-r²SCAN": [5.658, 5.658, 5.658], "r²SCAN": [5.668, 5.668, 5.668]}, "volume_per_atom_Å3": {"HSE06": 22.95, "DD-r²SCAN": 22.64, "r²SCAN": 22.76}, "bulk_modulus_GPa": {"HSE06": 72, "DD-r²SCAN": 75, "r²SCAN": 72}, "elastic_constants_in_HSE06_GPa": {"C11": 117, "C12": 50, "C44": 60}, "band_gap_eV": {"HSE06": 1.29, "DD-r²SCAN": 1.4, "r²SCAN": 0.96}, "gap_under_pressure_meV_per_GPa": {"HSE06": 118.0, "DD-r²SCAN": 113.3, "r²SCAN": 110.7, "G₀W₀": 123.9}, "dipole_to_add_per_unit_charge_for_the_conduction_band_in_HSE06_eV": [8.5, 8.5, 8.5, 0.0, 0.0, 0.0]}, "states": [{"charge": 0, "net_spin_μB": 2, "structure_in_HSE06": {"point_group_within_0.04_Å": "m", "in_words": "One N has 4 Ga at 2.04 to 2.06 Å, and lies on a site of As, which in the perfect crystal has 4 neighbours at a mean 2.46 Å. One Ga has 4 Ga at 2.46 to 2.58 Å, and lies 0.17 Å from a site of As, which in the perfect crystal has 4 neighbours at a mean 2.46 Å. The host's other largest moves are Ga by 0.52 Å, Ga by 0.39 Å, Ga by 0.39 Å and Ga by 0.35 Å. The largest moments, in μB, are 0.47 on Ga, 0.22 on Ga and 0.22 on Ga.", "nearest_atoms_Å": ["Ga -0.04 1.40 -1.40", "N 0.04 -1.40 1.40", "Ga -1.18 -2.56 2.56", "Ga -1.06 -0.18 0.18", "Ga 1.21 -0.16 2.55", "Ga 1.21 -2.55 0.16", "Ga -1.33 2.90 -2.91", "Ga 1.48 0.06 -2.99", "Ga 1.48 2.99 -0.06"]}, "Bader_charges_and_volumes_in_HSE06": "N -1.56 e and 16.5 Å³; Ga -0.02 e and 24.0 Å³; the perfect host's As -0.81 e and 29.4 Å³; the perfect host's Ga +0.81 e and 16.5 Å³", "elastic_dipole_eV": {"HSE06": [-12.1, -10.6, -10.6, -2.4, 0.0, 0.0], "DD-r²SCAN": [-12.5, -11.0, -11.0, -2.5, 0.1, -0.1], "r²SCAN": [-12.2, -10.8, -10.8, -2.4, 0.1, -0.1]}, "relaxation_volume_Å3": {"HSE06": -24.8, "DD-r²SCAN": -24.6, "r²SCAN": -24.9}, "slopes_of_the_formation_energy": {"meV_per_%_of_biaxial_strain": {"(0 0 1), (0 1 0)": {"HSE06": 137, "DD-r²SCAN": 141, "r²SCAN": 138}, "(1 0 0)": {"HSE06": 110, "DD-r²SCAN": 114, "r²SCAN": 112}}, "meV_per_%_of_strain_under_uniaxial_stress": {"[1 1 0], [1 -1 0], [1 0 -1], [1 0 1]": {"HSE06": 67, "DD-r²SCAN": 69, "r²SCAN": 68}, "[0 1 1]": {"HSE06": 78, "DD-r²SCAN": 81, "r²SCAN": 80}, "[0 1 -1]": {"HSE06": 29, "DD-r²SCAN": 31, "r²SCAN": 30}}}}, {"charge": -1, "net_spin_μB": 1, "structure_in_HSE06": {"point_group_within_0.04_Å": "m", "in_words": "One N has 4 Ga at 2.03 to 2.06 Å, and lies on a site of As, which in the perfect crystal has 4 neighbours at a mean 2.46 Å. One Ga has 4 Ga at 2.43 to 2.49 Å, and lies 0.15 Å from a site of As, which in the perfect crystal has 4 neighbours at a mean 2.46 Å. The host's other largest moves are Ga by 0.52 Å, Ga by 0.38 Å, Ga by 0.38 Å and Ga by 0.37 Å. The largest moments, in μB, are 0.22 on Ga and 0.10 on Ga.", "nearest_atoms_Å": ["N -1.41 0.01 1.40", "Ga 1.41 -0.01 -1.40", "Ga -2.56 -1.20 2.55", "Ga -2.54 1.19 0.15", "Ga -0.15 1.19 2.54", "Ga -0.16 -1.06 0.16", "Ga 0.07 1.29 -2.96", "Ga 2.96 1.29 -0.07", "Ga 2.88 -1.35 -2.89"]}, "Bader_charges_and_volumes_in_HSE06": "N -1.56 e and 16.5 Å³; Ga -0.04 e and 22.7 Å³", "elastic_dipole_eV": {"HSE06": [-10.2, -13.8, -10.2, 0.1, 0.5, -0.1], "DD-r²SCAN": [-10.6, -14.2, -10.6, 0.1, 0.5, -0.1], "r²SCAN": [-10.3, -13.8, -10.3, 0.2, 0.5, -0.2]}, "relaxation_volume_Å3": {"HSE06": -25.3, "DD-r²SCAN": -25.2, "r²SCAN": -25.4}, "relaxation_volume_with_the_Fermi_level_at_the_conduction_band_Å3": {"HSE06": -44.2, "DD-r²SCAN": -43.4, "r²SCAN": -43.1}, "slopes_of_the_formation_energy": {"meV_per_%_of_biaxial_strain": {"(0 0 1), (1 0 0)": {"HSE06": 153, "DD-r²SCAN": 157, "r²SCAN": 153}, "(0 1 0)": {"HSE06": 86, "DD-r²SCAN": 90, "r²SCAN": 89}}, "meV_per_%_of_strain_under_uniaxial_stress": {"[1 1 0], [0 1 -1]": {"HSE06": 76, "DD-r²SCAN": 78, "r²SCAN": 77}, "[1 -1 0], [0 1 1]": {"HSE06": 74, "DD-r²SCAN": 76, "r²SCAN": 73}, "[1 0 -1]": {"HSE06": 47, "DD-r²SCAN": 50, "r²SCAN": 49}, "[1 0 1]": {"HSE06": 37, "DD-r²SCAN": 39, "r²SCAN": 38}}}}, {"charge": -2, "net_spin_μB": 0, "structure_in_HSE06": {"point_group_within_0.04_Å": "m", "in_words": "One N has 4 Ga at 2.02 to 2.12 Å, and lies on a site of As, which in the perfect crystal has 4 neighbours at a mean 2.46 Å. One Ga has 4 Ga at 2.38 to 2.42 Å, and lies on a site of As, which in the perfect crystal has 4 neighbours at a mean 2.46 Å. The host's other largest moves are Ga by 0.45 Å, Ga by 0.40 Å, Ga by 0.39 Å and Ga by 0.39 Å.", "nearest_atoms_Å": ["N 0.01 1.41 -1.41", "Ga -0.01 -1.41 1.41", "Ga -1.19 2.55 -2.55", "Ga 1.19 2.54 -0.16", "Ga 1.19 0.16 -2.54", "Ga -1.08 0.13 -0.13", "Ga 1.36 -0.12 2.86", "Ga 1.36 -2.86 0.12", "Ga -1.42 -2.79 2.79"]}, "Bader_charges_and_volumes_in_HSE06": "N -1.55 e and 16.7 Å³; Ga +0.00 e and 21.5 Å³", "elastic_dipole_eV": {"HSE06": [-9.9, -10.6, -10.6, 0.4, -0.6, 0.6], "DD-r²SCAN": [-10.4, -11.1, -11.1, 0.5, -0.6, 0.6], "r²SCAN": [-10.1, -10.8, -10.8, 0.5, -0.6, 0.6]}, "relaxation_volume_Å3": {"HSE06": -23.0, "DD-r²SCAN": -23.2, "r²SCAN": -23.4}, "relaxation_volume_with_the_Fermi_level_at_the_conduction_band_Å3": {"HSE06": -60.8, "DD-r²SCAN": -59.5, "r²SCAN": -58.9}, "slopes_of_the_formation_energy": {"meV_per_%_of_biaxial_strain": {"(0 0 1), (0 1 0)": {"HSE06": 115, "DD-r²SCAN": 119, "r²SCAN": 117}, "(1 0 0)": {"HSE06": 128, "DD-r²SCAN": 133, "r²SCAN": 130}}, "meV_per_%_of_strain_under_uniaxial_stress": {"[1 1 0], [1 0 -1]": {"HSE06": 50, "DD-r²SCAN": 52, "r²SCAN": 51}, "[1 -1 0], [1 0 1]": {"HSE06": 63, "DD-r²SCAN": 65, "r²SCAN": 64}, "[0 1 1]": {"HSE06": 58, "DD-r²SCAN": 61, "r²SCAN": 59}, "[0 1 -1]": {"HSE06": 67, "DD-r²SCAN": 71, "r²SCAN": 69}}}}], "levels": [{"transition": "(0/-1)", "above_the_valence_band_eV": {"HSE06": 0.51, "DD-r²SCAN": 0.49, "r²SCAN": 0.3}, "growth_of_its_distance_from_the_valence_band_meV_per_GPa": {"HSE06": -3, "DD-r²SCAN": -4, "r²SCAN": -3}, "growth_of_its_distance_from_the_conduction_band_meV_per_GPa": {"HSE06": 121, "DD-r²SCAN": 117, "r²SCAN": 113}}, {"transition": "(-1/-2)", "above_the_valence_band_eV": {"HSE06": 0.81, "DD-r²SCAN": 0.81, "r²SCAN": 0.63}, "growth_of_its_distance_from_the_valence_band_meV_per_GPa": {"HSE06": 14, "DD-r²SCAN": 13, "r²SCAN": 12}, "growth_of_its_distance_from_the_conduction_band_meV_per_GPa": {"HSE06": 104, "DD-r²SCAN": 101, "r²SCAN": 98}}], "agreement_of_the_methods": "Each of the defect's volumes and slopes has 3 methods. Of the 25 that aren't close to zero, they agree on every sign, and their range is a median 4% of the largest size. They agree on the order of the charges' volumes.", "series_in_HSE06": {"hydrostatic_pressure": {"volume_change_%": [-1.5, 0.0, 1.5], "pressure_GPa": [1.12, 0.0, -1.04], "band_gap_eV": [1.413, 1.285, 1.158], "charge_0": {"change_in_formation_energy_meV": [-172, 0, 162], "mean_distance_from_N_to_its_4_nearest_Ga_Å": [2.041, 2.051, 2.061], "mean_distance_from_Ga_to_its_4_nearest_Ga_Å": [2.509, 2.525, 2.54]}, "charge_-1": {"change_in_formation_energy_meV": [-177, 0, 165], "mean_distance_from_N_to_its_4_nearest_Ga_Å": [2.043, 2.054, 2.064], "mean_distance_from_Ga_to_its_4_nearest_Ga_Å": [2.436, 2.449, 2.463]}, "charge_-2": {"change_in_formation_energy_meV": [-162, 0, 149], "mean_distance_from_N_to_its_4_nearest_Ga_Å": [2.051, 2.061, 2.072], "mean_distance_from_Ga_to_its_4_nearest_Ga_Å": [2.384, 2.395, 2.407]}, "(0/-1)_above_the_valence_band_eV": [0.5, 0.505, 0.508], "(-1/-2)_above_the_valence_band_eV": [0.827, 0.812, 0.796]}, "biaxial_strain_on_(0 0 1)_unless_another_is_named": {"strain_%": [-2.0, -1.0, 0.0, 1.0, 2.0], "stress_GPa": [-2.67, -1.29, 0.0, 1.2, 2.32], "volume_change_per_unit_strain": 1.15, "band_gap_eV": [1.393, 1.343, 1.285, 1.115, 0.947], "rise_of_the_valence_top_beyond_its_mean_slope_meV": [83, 39, 0, 72, 139], "what_spin–orbit_coupling_would_add_to_that_rise_meV": [1, 0, 0, -30, -49], "charge_0": {"plane": ["(0 0 1)", "(0 0 1)", null, "(1 0 0)", "(1 0 0)"], "change_in_formation_energy_meV": [-345, -154, 0, 104, 195], "mean_distance_from_N_to_its_4_nearest_Ga_Å": [2.036, 2.043, 2.051, 2.059, 2.067], "mean_distance_from_Ga_to_its_4_nearest_Ga_Å": [2.497, 2.512, 2.525, 2.538, 2.551]}, "charge_-1": {"plane": ["(0 0 1)", "(0 0 1)", null, "(0 1 0)", "(0 1 0)"], "change_in_formation_energy_meV": [-426, -202, 0, 11, 18], "mean_distance_from_N_to_its_4_nearest_Ga_Å": [2.038, 2.046, 2.054, 2.062, 2.07], "mean_distance_from_Ga_to_its_4_nearest_Ga_Å": [2.431, 2.44, 2.449, 2.46, 2.471]}, "charge_-2": {"plane": ["(1 0 0)", "(1 0 0)", null, "(0 0 1)", "(0 0 1)"], "change_in_formation_energy_meV": [-446, -212, 0, -34, -74], "mean_distance_from_N_to_its_4_nearest_Ga_Å": [2.045, 2.053, 2.061, 2.069, 2.077], "mean_distance_from_Ga_to_its_4_nearest_Ga_Å": [2.376, 2.386, 2.395, 2.404, 2.414]}, "(0/-1)_above_the_valence_band_eV": [0.424, 0.457, 0.505, 0.413, 0.328], "(-1/-2)_above_the_valence_band_eV": [0.792, 0.802, 0.812, 0.767, 0.721]}, "uniaxial_stress_along_[1 1 0]_unless_another_is_named": {"strain_%": [-1.0, 0.0, 1.0], "stress_GPa": [-1.25, 0.0, 1.19], "volume_change_per_unit_strain": 0.56, "band_gap_eV": [1.271, 1.285, 1.201], "rise_of_the_valence_top_beyond_its_mean_slope_meV": [60, 0, 34], "what_spin–orbit_coupling_would_add_to_that_rise_meV": [-25, 0, -7], "charge_0": {"direction": ["[0 1 1]", null, "[0 1 -1]"], "change_in_formation_energy_meV": [-83, 0, 29], "mean_distance_from_N_to_its_4_nearest_Ga_Å": [2.047, 2.051, 2.055], "mean_distance_from_Ga_to_its_4_nearest_Ga_Å": [2.518, 2.525, 2.531]}, "charge_-1": {"direction": ["[1 1 0]", null, "[1 0 1]"], "change_in_formation_energy_meV": [-152, 0, 2], "mean_distance_from_N_to_its_4_nearest_Ga_Å": [2.051, 2.054, 2.058], "mean_distance_from_Ga_to_its_4_nearest_Ga_Å": [2.447, 2.449, 2.454]}, "charge_-2": {"direction": ["[0 1 -1]", null, "[1 1 0]"], "change_in_formation_energy_meV": [-189, 0, -21], "mean_distance_from_N_to_its_4_nearest_Ga_Å": [2.057, 2.061, 2.065], "mean_distance_from_Ga_to_its_4_nearest_Ga_Å": [2.39, 2.395, 2.4]}, "(0/-1)_above_the_valence_band_eV": [0.436, 0.505, 0.478], "(-1/-2)_above_the_valence_band_eV": [0.775, 0.812, 0.789]}}, "run_times": ["r²SCAN relaxation and search for lower states of the perfect supercell, in the DFT code (256 atoms): 332 s on 32 vCPUs (AMD EPYC).", "r²SCAN relaxation, in the DFT code, 2 runs (256 atoms): 452 to 539 s each on 32 vCPUs (AMD EPYC 9755).", "HSE06 relaxation and search for lower states of the perfect supercell, in the DFT code (256 atoms): 126 s on one H200.", "HSE06 relaxation, in the DFT code, 2 runs (256 atoms): 45 to 65 s each on one H100.", "HSE06 relaxation and search for lower states, in the DFT code, 3 runs (256 atoms): 141 to 263 s each on one H100.", "HSE06 relaxations and searches for lower states under strain of the perfect supercell, in the DFT code, 2 runs (256 atoms): 252 to 480 s each on one H100.", "HSE06 relaxations and searches for lower states under strain of the perfect supercell, in the DFT code, 6 runs (256 atoms): 242 to 463 s each on one H200.", "HSE06 relaxations and searches for lower states under strain, in the DFT code, 3 runs (256 atoms): 1,004 to 1,124 s each on one H100.", "DD-r²SCAN relaxation and search for lower states of the perfect supercell, in the DFT code (256 atoms): 180 s on one H100.", "DD-r²SCAN relaxation and search for lower states, in the DFT code, 3 runs (256 atoms): 170 to 215 s each on one H100.", "r²SCAN relaxation and search for lower states, in the DFT code, 3 runs (256 atoms): 782 to 1,244 s each on 32 vCPUs (AMD EPYC 9755, Intel Xeon 6975P-C)."]}